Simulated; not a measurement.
{"reaction": "Ni(CH2CHCH2)Cp + CH3SH → Ni(CH2CHCH2)(CH3S) + CpH", "what": "Protolysis in the gas: the CH3S of CH3SH takes the place of Cp on Ni, and that leaves with its H.", "abbreviations": {"CpH": "cyclopentadiene, C5H6", "Cp": "cyclopentadienyl, C5H5", "CH2CHCH2": "allyl"}, "about": "One reaction of two uncharged molecules in the gas. The first is a precursor for atomic layer or chemical vapour deposition, a fragment of one or the product of its earlier exchanges, and the other a co-reactant, etchant, by-product or radical that it may meet. Such reactions run where doses overlap, and are only analogues of those on a surface. The reaction was listed by rule, so the same pair may react faster in another way, and its molecules may never have been made. Each is taken as a monomer, though some, such as BH3 and many of Al's, dimerise. Formulas show which atoms are joined, and no multiple bonds.", "method": {"program": "PySCF 2.15.1, in Gaussian basis sets with density fitting. Elements beyond Kr have scalar-relativistic core potentials, and lighter ones no relativity.", "search": "The learned potential OrbMol-v2 searched each molecule's shapes, conformers and spins. It sought the path from random guesses with the bonds half made, and by drawing the free molecules together, and followed each saddle down on both sides. Isomers of one complex are taken to interconvert freely.", "structures": "The lowest few forms of each molecule and the lowest path's saddles were relaxed in ωB97X-D3(BJ), in def2-TZVP with def2-SVP on C and H. So were that path's intermediates, and the reactants' complex and the deepest one where the potential binds them by over 34 kJ/mol, in one whole spin. That functional also gave the harmonic vibrations (by finite differences), the dipoles, the Mayer bond orders and the Hirshfeld charges, whose free atoms are spherical, spin-restricted Hartree–Fock ones.", "energies": "Single points on those structures in def2-TZVPD, with no counterpoise correction. ωB97M-V is the main method, and each molecule has the spin that is lowest in it. Open shells are unrestricted, and so is a singlet saddle, pair's complex or molecule with a partly filled d shell, where ωB97X-D3(BJ) finds that lower. Those states were tested for stability only in that functional, from which the others start. The d⁰ molecules of Cr, Ru and Os were tested too, unless a doubt says otherwise, but are taken as open shells only where all four functionals prefer that by 8 kJ/mol or more, since exact exchange favours it. Other singlet molecules are restricted and untested. r²SCAN has no exact exchange, and usually puts barriers too low. Spin–orbit coupling is left out, but for the levels of free O, OH and halogen atoms, which are from separate first-order PBE0 runs in our DFT code.", "CCSD(T)": "On restricted Hartree–Fock orbitals with a frozen core, in def2-TZVPP, plus MP2's change on going to def2-QZVPP. It isn't extrapolated to a complete basis. Transition metals' outer s and p shells, and the d shells of Ga to Br and In to I, are correlated in these valence bases with no counterpoise correction, which overbinds their saddles and complexes (by up to 26 kJ/mol, or 39%, in a few tests in MP2).", "thermal_terms": "Ideal gases at 1 bar, of rigid rotors with unscaled harmonic vibrations, each in one conformer. The entropy of modes under about 100 cm⁻¹ is damped by Grimme's formula. All the methods share these terms.", "rates": "Transition-state theory from the free reactants over each saddle, with Eckart's tunnelling. That is in series with their meeting, as hard spheres 5 Å across, and with the products' parting, by detailed balance with such a meeting (or for a single product, with its falling apart at kT/h). They're forward rates, in the limit of high pressure, with any complex in a steady state. An error of 10 kJ/mol changes one eightfold at 300 °C. The shared entropies' error can be tenfold too, and isn't in the spread."}, "known_errors": ["Against measurements on small molecules, ωB97M-V missed three of our five marks. Its reaction enthalpies are off by 7 kJ/mol on average (8%) in 27 cases with no transition metal, which passed, and by 20 (24%) in 14 with one, which missed. Its 16 rates of abstraction are off threefold on average, which passed. Its 12 other rates are off twentyfold, and their changes between like cases by 106%, which missed. The worst are its only two of transition metals: Ti(NMe2)4 with NH3 is ten million times too slow, for no known reason, and Fe(CO)4 with H2, which changes spin, 20,000 times too fast. Its 20 activation energies are off by 7 kJ/mol (42%), which missed. In that order CCSD(T), which lacks that Ti case, is off by 6%, 16%, elevenfold, eightfold and 21%. Four more cases have no calculated rate. Nearly all the rates are of silanes and germanes, and none is of Mo, W, Ru, Rh or Ir, nor of an exchange between centres, a silylation, an addition to an oxo or a transfer of O.", "In 47 random cases with a rate, most of them small, a separate search from other random starts gave one over ten times higher in 1 (2%), by 300,000 times, and over ten times lower in 2.", "DFT refines only the potential's lowest saddle for a stage, unless that fails. "], "molecules": {"Ni(CH2CHCH2)Cp": {"spin": "singlet", "reacting_bonds": ["Ni–C 2.08 Å, order 0.43; summed over that group's 5 donor atoms, 1.74"], "charges_e": ["Ni +0.10"], "dipole_D": 0.98, "symmetry_number": 1}, "CH3SH": {"spin": "singlet", "reacting_bonds": ["H–S 1.34 Å, order 0.98"], "dipole_D": 1.59, "symmetry_number": 1}, "Ni(CH2CHCH2)(CH3S)": {"spin": "singlet", "reacting_bonds": ["Ni–S 2.11 Å, order 0.85"], "charges_e": ["Ni +0.08"], "dipole_D": 3.42, "symmetry_number": 1}, "CpH": {"spin": "singlet", "reacting_bonds": ["H–C 1.11 Å, order 0.92"], "dipole_D": 0.49, "symmetry_number": 2}}, "reaction_enthalpy_at_298_K_kJ_mol": {"ωB97M-V": 80.2, "PW6B95-D3(BJ)": 80.1, "PBE0-D3(BJ)": 75.1, "r²SCAN-D4": 84.0, "CCSD(T)": 99.2, "range": "24.1 kJ/mol, 29% of their mean size", "signs": "agree"}, "of_which_zero_point_kJ_mol": 4.3, "reaction_entropy_at_298_K_J_mol_K": 5.2, "ωB97M-V_reaction_free_energy_at_1_bar_kJ_mol": {"100 °C": 78.1, "200 °C": 77.4, "300 °C": 76.7, "400 °C": 76.0}, "paths": [{"whole_spin": "singlet", "tries": 160, "path": "The lowest found. A lower one may exist.", "stages": [{"saddle_between": "the reactants' complex and the products' complex, by descents in DFT", "imaginary_mode_cm-1": "841i", "enthalpy_over_the_free_reactants_at_298_K_kJ_mol": {"ωB97M-V": 63.4, "PW6B95-D3(BJ)": 58.9, "PBE0-D3(BJ)": 36.8, "r²SCAN-D4": 37.2, "range": "26.6 kJ/mol, 54% of their mean size", "signs": "agree"}, "of_which_zero_point_kJ_mol": -4.1, "entropy_at_298_K_J_mol_K": -168.7, "parting": ["Ni–C 2.20 Å, order 0.37; summed over that group's 5 donor atoms, 0.65", "H–S 1.72 Å, order 0.41"], "forming": ["Ni–S 2.19 Å, order 0.72", "H–C 1.32 Å, order 0.50"], "charge_on_the_first_reactants_atoms_e": 0.01, "structure_Å": "Ni 0.00 0.00 0.00; C -1.47 -1.11 0.70; H -1.25 -1.13 1.77; H -1.71 -2.08 0.25; C -1.98 0.07 0.12; H -2.51 0.02 -0.85; C -1.47 1.29 0.56; H -1.19 1.42 1.62; H -1.67 2.21 0.01; C 2.18 0.76 -2.30; H 2.27 0.40 -3.32; C 1.11 1.46 -1.78; H 0.24 1.81 -2.33; C 1.36 1.69 -0.36; H 0.85 2.42 0.27; C 2.61 1.13 -0.05; H 3.11 1.19 0.92; C 3.09 0.44 -1.21; H 4.14 0.14 -1.35; C 2.01 -2.05 1.23; H 1.24 -2.20 2.01; H 2.63 -2.96 1.18; H 2.63 -1.20 1.52; S 1.23 -1.76 -0.38; H 2.46 -0.69 -0.92"}], "lowest_complexes_found": [{"what": "the products' complex", "enthalpy_over_the_free_reactants_at_298_K_kJ_mol": {"ωB97M-V": 10.5, "PW6B95-D3(BJ)": 15.2, "PBE0-D3(BJ)": 3.3, "r²SCAN-D4": -2.3, "range": "17.5 kJ/mol, of values near zero", "signs": "differ"}, "entropy_at_298_K_J_mol_K": -164.0, "parting": ["Ni–C 2.16 Å, order 0.41; summed over that group's 5 donor atoms, 0.84", "H–S 4.89 Å, order 0.00"], "forming": ["Ni–S 2.16 Å, order 0.90", "H–C 1.10 Å, order 0.91"], "charge_on_the_first_reactants_atoms_e": 0.19}]}], "rates": {"°C": [100, 200, 300, 400], "log10_rate_constant_cm3_per_molecule_and_s": {"ωB97M-V": [-24.2, -22.1, -20.8, -19.8], "PW6B95-D3(BJ)": [-23.5, -21.6, -20.4, -19.4], "PBE0-D3(BJ)": [-20.5, -19.2, -18.3, -17.7], "r²SCAN-D4": [-21.1, -19.3, -18.4, -17.8], "range": [3.7, 2.9, 2.5, 2.1]}, "ωB97M-V_log10_chance_per_collision": [-14.7, -12.7, -11.4, -10.5], "ωB97M-V_limited_at_300_°C_by": "a saddle", "ωB97M-V_tunnelling_factor_at_the_highest_saddle": [1.0, 1.0, 1.0, 1.0]}, "doubts": ["Some of these results are doubtful; see the notes after them."], "notes_on_the_results": {"doubts": ["CCSD(T) is unsure for Ni(CH2CHCH2)Cp, whose T1 diagnostic is 0.048.", "CCSD(T) is unsure for Ni(CH2CHCH2)(CH3S), whose T1 diagnostic is 0.051.", "On the potential the singlet saddle's descent towards the reactants stops in a strained form, about 33 kJ/mol over them. The way between the two wasn't sought, so the barrier may be higher."]}, "run_times": ["search over shapes, conformers and spins, with the learned potential OrbMol-v2, 4 runs (6 to 19 atoms): 18 to 191 s each on 4 vCPUs (AMD EPYC, Intel Xeon).", "ωB97X-D3(BJ) relaxations and vibrations, and single points in four functionals, in PySCF (19 atoms): 1,217 s on 8 vCPUs (Intel Xeon).", "ωB97X-D3(BJ) relaxations and vibrations, and single points in four functionals, in PySCF, 2 runs (6 to 11 atoms): 39 to 154 s each on 4 vCPUs (AMD EPYC).", "ωB97X-D3(BJ) relaxations and vibrations, and single points in four functionals, in PySCF (14 atoms): 1,864 s on 16 vCPUs (Intel Xeon).", "search for a reaction's path, with the learned potential OrbMol-v2, 2 runs (25 atoms): 985 to 1,339 s each on 16 vCPUs (AMD EPYC).", "ωB97X-D3(BJ) saddle search and vibrations, and single points in four functionals, in PySCF (25 atoms): 5,728 s on 8 vCPUs (AMD EPYC).", "ωB97X-D3(BJ) relaxation of a complex, its vibrations, and single points in four functionals, in PySCF (25 atoms): 4,200 s on 8 vCPUs (AMD EPYC).", "CCSD(T) in a triple-zeta basis, and MP2 in that and a quadruple-zeta one, in PySCF (19 atoms): 6,221 s on 32 vCPUs (AMD EPYC).", "CCSD(T) in a triple-zeta basis, and MP2 in that and a quadruple-zeta one, in PySCF (6 atoms): 28 s on 4 vCPUs (AMD EPYC).", "CCSD(T) in a triple-zeta basis, and MP2 in that and a quadruple-zeta one, in PySCF (14 atoms): 1,900 s on 16 vCPUs (AMD EPYC).", "CCSD(T) in a triple-zeta basis, and MP2 in that and a quadruple-zeta one, in PySCF (11 atoms): 295 s on 8 vCPUs (AMD EPYC)."]}